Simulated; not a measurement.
{"material": "P2₁/m V₂O₅(001) on Pnma CaSc₂O₄(100)", "family": "junctions of semiconductors and insulators", "design": {"substrate": "CaSc2O4", "film": "V2O5", "fit": 1}, "method": "One abrupt interface between two stoichiometric slabs in vacuum, at 0 K, with the film strained to the substrate. Indices are on the axes of each space group's standard setting. Each crystal was relaxed beforehand in r²SCAN+rVV10 in VASP. The learned potential PET-MAD ranked its faces and endings, and with D3 chose the arrangement, and but for magnetic metals and some other magnets set the film's thinning and inner displacements and each slab's far face, which DFT holds as they are. r²SCAN+rVV10 in our DFT code (PAW, 480 eV, dipole correction) relaxed up to 6 Å on each side of the interface, and the same atoms of each slab alone, for up to three pairs of endings. The values are those of the pair with the highest work of separation less the cost of its two cuts, which is the potential's less what the bare slabs gain in DFT. Band edges are those of the unstrained bulk crystals in HSE06, plus any spin–orbit shift from r²SCAN in VASP, lined up by the atoms' potentials in each slab's middle, and followed to the interface along any field there.", "check_against_measurements": {"summary": "The valence offsets were compared with published measurements on 103 pairs, whatever face was measured, and the conduction offsets on 40, many of them derived from measured gaps. They were 0.91 and 0.93 eV off (root mean square). Half of the valence offsets were within 0.38 eV, but 19 missed by over 1 eV, and the worst by 3.9 eV. Sorted afterwards, those with a face that is said to be made neutral by a partly filled plane, or with a warning of a field, did no better than predicting no change, and those with a gap of over 6 eV were about 1.2 eV off. The work and the dipole are unchecked. About a fifth of the library was added after this comparison: most of its magnets, ordered alloys and semimetals, every crystal of over 24 atoms, and those with Pr, Nd or a noble gas.", "properties": {"valence offset": {"bar": "missed, with a mean error in a change of 0.92 eV, against a bar of 0.35 and 1.76 for predicting no change", "least_change_taken_as_resolved": "0.95 eV"}, "conduction offset": {"bar": "missed, with a mean error in a change of 0.70 eV, against a bar of 0.35 and 1.42 for predicting no change", "least_change_taken_as_resolved": "0.95 eV"}}}, "warnings": ["Only those faces of CaSc₂O₄ that have small cells were tried, so it may have one of lower energy.", "Nothing tests how far the two crystals would react in time, or whether this interface could be grown. Other faces, endings or oxygen contents can give very different values."], "caution": "Some of these results are doubtful; see the notes after them.", "substrate": {"formula": "CaSc2O4", "space_group": "Pnma", "lattice_lengths_A": [9.422, 3.139, 11.103], "face": "(100)", "cells_in_the_ending": 1, "outer_planes_before_relaxing": "Ca, O at 0.3 Å, O at 1.1 Å, Sc₂O at 1.6 Å (the cut goes through a plane of Ca₂, and leaves it partly filled, with Ca)", "on_the_relaxed_bare_face": "each element's outermost atom lies at a depth of 0.0 Å for Ca, 0.1 Å for O and 1.3 Å for Sc", "hse06_gap_eV": 5.2, "r2scan_rvv10_gap_without_spin_orbit_coupling_eV": 3.99, "spin_orbit_coupling_included": false, "bare_ionisation_energy_eV": 5.53, "bare_electron_affinity_eV": 0.33}, "film": {"formula": "V2O5", "space_group": "P2_1/m", "lattice_lengths_A": [6.248, 3.549, 6.996], "face": "(001)", "cells_in_the_ending": 1, "outer_planes_before_relaxing": "O, VO at 1.5 Å, O₂ at 2.2 Å, V at 2.8 Å", "on_the_relaxed_bare_face": "each element's outermost atom lies at a depth of 0.0 Å for O and 1.5 Å for V", "note": "The lattice lengths are the unstrained crystal's, and the bare levels the strained film's.", "hse06_gap_eV": 2.83, "r2scan_rvv10_gap_without_spin_orbit_coupling_eV": 1.75, "spin_orbit_coupling_included": false, "bare_ionisation_energy_eV": 9.73, "bare_electron_affinity_eV": 6.9}, "fit": "3 cells of V₂O₅(001) on 2 of CaSc₂O₄(100), with [100] along [010], in 69.7 Å² and 238 atoms; the film is strained by +4.3% and +0.5% in the plane and −2.2% along its normal", "values": {"valence_offset_eV": -1.82, "conduction_offset_eV": -4.18, "work_of_separation_J_per_m2": 0.47, "shortest_distance_across_A": 2.31, "interface_dipole_eV": 2.38, "alignment": "staggered (type II), with the lower conduction edge in V₂O₅ and the higher valence edge in CaSc₂O₄"}, "standard_errors": {"valence_offset_eV": 0.2, "conduction_offset_eV": 0.2, "interface_dipole_eV": 0.2}, "definitions": {"valence_offset_eV": "The film's valence edge less the substrate's.", "conduction_offset_eV": "The film's conduction edge less the substrate's.", "work_of_separation_J_per_m2": "The energy to part the interface into two relaxed slabs, with the film still strained.", "shortest_distance_across_A": "The shortest distance between an atom of the substrate and one of the film.", "interface_dipole_eV": "How far joining raises the film's levels against the substrate's, from where a common vacuum level puts them.", "standard_errors": "Rough allowances for tied endings, a field in a slab, charge in r²SCAN's bands or a semimetal's gap on the k-mesh. They aren't statistical, and leave out the method's own error."}, "search": ["the learned potential PET-MAD, with D3's dispersion, relaxed 32 placings, and has a work of separation of 0.90 J/m² for this one", "CaSc₂O₄ ends, before relaxing and in one cell of its face, in Ca, O at 0.3 Å, O at 1.1 Å, Sc₂O at 1.6 Å (the cut goes through a plane of Ca₂, and leaves it partly filled, with Ca)", "V₂O₅ ends, before relaxing and in one cell of its face, in O, VO at 1.5 Å, O₂ at 2.2 Å, V at 2.8 Å"], "other_endings": [], "bonding": "shortest distance across 2.31 Å (O–Ca, the film's atom first); contacts within 1.17 times their covalent radii and 0.7 Å of both atoms' shortest: O–Ca 2.9 per nm² at 2.31–2.39 Å", "structure": {"cell_A": [[6.279, 0.0, 0.0], [0.0, 11.103, 0.0], [0.0, 0.0, 53.76]], "symbols": "Ca O O Sc O Sc O O Sc Sc O O O Ca Ca O O Sc O Sc O O Sc Sc O O O Ca Ca O O Sc O Sc O O Sc Sc O O O Ca Ca O O O Sc Sc O O Sc Sc O O O Ca Ca O O Sc O Sc O O Sc Sc O O O Ca Ca O O Sc O Sc O O Sc Sc O O O Ca Ca O O Sc O Sc O O Sc Sc O O O Ca Ca O O O Sc Sc O O Sc Sc O O O Ca O O V O O V O O V O O V O O O O V O O V O O V O O V O O O O V O O V O O V O O V O O O O V O O V O O V O O V O O O O V O O V O O V O O V O O O O V O O V O O V O O V O O O O V O O V O O V O O V O O O O V O O V O O V O O V O O O O V O O V O O V O O V O O", "substrate_atoms": 112, "positions_from_the_learned_potential_A": [[2.36, 9.28, 6.75], [0.79, 7.64, 6.89], [0.79, 10.88, 7.46], [2.35, 1.17, 8.16], [2.36, 4.76, 8.06], [2.35, 6.74, 8.05], [0.78, 2.29, 8.63], [2.36, 8.76, 9.02], [0.79, 4.31, 9.26], [0.79, 9.88, 9.6], [0.79, 6.43, 9.51], [2.36, 0.26, 9.93], [2.35, 3.62, 10.73], [0.78, 1.82, 11.1], [2.36, 7.18, 11.13], [0.78, 9.2, 11.52], [0.78, 5.81, 12.29], [2.35, 4.36, 12.71], [2.35, 0.84, 12.71], [2.35, 9.86, 12.8], [0.78, 3.15, 13.27], [2.35, 7.95, 13.66], [0.78, 1.25, 14.13], [0.78, 6.74, 14.22], [0.78, 10.26, 14.22], [2.35, 5.29, 14.64], [2.35, 1.92, 15.43], [0.78, 3.85, 15.77], [2.35, 9.4, 15.88], [0.78, 7.47, 16.22], [0.78, 10.84, 17.01], [2.35, 1.19, 17.42], [2.35, 4.71, 17.42], [2.35, 6.8, 17.51], [0.78, 2.4, 17.98], [2.35, 8.7, 18.37], [0.78, 4.31, 18.85], [0.78, 9.91, 18.93], [0.78, 6.4, 18.93], [2.35, 0.26, 19.35], [2.35, 3.67, 20.1], [0.78, 1.64, 20.54], [2.36, 7.36, 20.6], [0.78, 9.17, 20.89], [0.77, 5.83, 21.71], [2.35, 0.85, 22.09], [2.36, 4.33, 22.09], [2.35, 9.87, 22.41], [0.77, 3.18, 22.57], [2.35, 7.84, 23.0], [0.78, 1.2, 23.59], [0.8, 6.71, 23.52], [0.78, 10.31, 23.58], [2.35, 5.27, 24.04], [2.36, 2.08, 24.62], [0.77, 3.73, 24.98], [5.5, 9.28, 6.75], [3.93, 7.64, 6.89], [3.93, 10.88, 7.46], [5.49, 1.17, 8.16], [5.49, 4.76, 8.06], [5.49, 6.74, 8.05], [3.92, 2.29, 8.63], [5.5, 8.76, 9.02], [3.93, 4.31, 9.26], [3.93, 9.88, 9.6], [3.93, 6.43, 9.51], [5.49, 0.26, 9.93], [5.49, 3.62, 10.73], [3.92, 1.82, 11.1], [5.5, 7.18, 11.13], [3.92, 9.2, 11.52], [3.92, 5.81, 12.29], [5.49, 4.36, 12.71], [5.49, 0.84, 12.71], [5.49, 9.86, 12.8], [3.92, 3.15, 13.27], [5.49, 7.95, 13.66], [3.92, 1.25, 14.13], [3.92, 6.74, 14.22], [3.92, 10.26, 14.22], [5.49, 5.29, 14.64], [5.49, 1.92, 15.43], [3.92, 3.85, 15.77], [5.49, 9.4, 15.88], [3.92, 7.47, 16.22], [3.92, 10.84, 17.01], [5.49, 1.19, 17.42], [5.49, 4.71, 17.42], [5.49, 6.8, 17.51], [3.92, 2.4, 17.98], [5.49, 8.7, 18.37], [3.92, 4.31, 18.85], [3.92, 9.91, 18.93], [3.92, 6.4, 18.93], [5.49, 0.26, 19.35], [5.49, 3.67, 20.1], [3.92, 1.64, 20.54], [5.49, 7.36, 20.6], [3.93, 9.17, 20.89], [3.93, 5.83, 21.72], [5.5, 0.85, 22.1], [5.49, 4.34, 22.08], [5.49, 9.87, 22.41], [3.93, 3.18, 22.57], [5.49, 7.84, 23.04], [3.92, 1.21, 23.59], [3.91, 6.71, 23.53], [3.92, 10.31, 23.58], [5.49, 5.29, 24.15], [5.49, 2.07, 24.71], [3.91, 3.73, 25.04], [6.22, 2.12, 47.01], [4.01, 1.99, 45.62], [5.83, 2.09, 45.5], [5.85, 0.17, 44.93], [1.46, 2.01, 44.79], [2.98, 2.07, 44.21], [3.27, 0.13, 43.85], [5.23, 2.02, 43.3], [5.52, 0.07, 42.95], [0.77, 0.14, 42.39], [2.65, 1.98, 42.22], [2.68, 0.07, 41.66], [4.48, 0.16, 41.53], [6.26, 2.09, 40.19], [2.3, 0.04, 40.14], [4.08, 1.97, 38.79], [5.89, 2.05, 38.66], [5.92, 0.13, 38.09], [1.54, 1.92, 37.97], [3.05, 2.09, 37.37], [3.33, 0.14, 37.0], [5.27, 2.0, 36.49], [5.56, 0.05, 36.11], [0.79, 0.21, 35.52], [2.69, 2.0, 35.4], [2.71, 0.08, 34.83], [4.52, 0.16, 34.69], [0.02, 2.09, 33.35], [2.34, 0.04, 33.3], [4.1, 2.0, 31.93], [5.93, 2.03, 31.84], [5.94, 0.15, 31.25], [1.55, 1.96, 31.09], [3.08, 1.91, 30.54], [3.37, 0.12, 30.17], [5.32, 2.0, 29.6], [5.61, 0.04, 29.27], [0.86, 0.12, 28.7], [2.77, 1.99, 28.55], [2.76, 0.01, 27.99], [4.58, 0.14, 27.85], [2.36, 11.02, 26.48], [6.22, 5.82, 47.01], [4.01, 5.69, 45.62], [5.83, 5.79, 45.5], [5.85, 3.87, 44.93], [1.46, 5.71, 44.79], [2.98, 5.77, 44.21], [3.27, 3.83, 43.85], [5.23, 5.72, 43.3], [5.52, 3.77, 42.95], [0.77, 3.84, 42.39], [2.65, 5.68, 42.22], [2.68, 3.77, 41.66], [4.48, 3.86, 41.53], [6.26, 5.79, 40.19], [2.3, 3.74, 40.14], [4.08, 5.67, 38.79], [5.89, 5.75, 38.66], [5.92, 3.83, 38.09], [1.54, 5.62, 37.97], [3.05, 5.79, 37.37], [3.33, 3.84, 37.0], [5.27, 5.7, 36.49], [5.56, 3.75, 36.11], [0.79, 3.92, 35.52], [2.69, 5.7, 35.4], [2.71, 3.78, 34.83], [4.52, 3.86, 34.69], [0.02, 5.79, 33.35], [2.34, 3.74, 33.3], [4.11, 5.66, 31.94], [5.94, 5.77, 31.84], [5.94, 3.85, 31.26], [1.55, 5.68, 31.12], [3.07, 5.71, 30.57], [3.38, 3.84, 30.11], [5.34, 5.7, 29.6], [5.63, 3.74, 29.38], [0.85, 3.81, 28.82], [2.79, 5.7, 28.62], [2.91, 3.76, 28.15], [4.61, 3.85, 27.75], [2.24, 4.01, 26.68], [6.22, 9.52, 47.01], [4.01, 9.39, 45.62], [5.83, 9.49, 45.5], [5.85, 7.57, 44.93], [1.46, 9.41, 44.79], [2.98, 9.47, 44.21], [3.27, 7.53, 43.85], [5.23, 9.42, 43.3], [5.52, 7.47, 42.95], [0.77, 7.54, 42.39], [2.65, 9.38, 42.22], [2.68, 7.47, 41.66], [4.48, 7.56, 41.53], [6.26, 9.5, 40.19], [2.3, 7.44, 40.14], [4.08, 9.37, 38.79], [5.89, 9.45, 38.66], [5.92, 7.53, 38.09], [1.54, 9.32, 37.97], [3.05, 9.49, 37.37], [3.33, 7.54, 37.0], [5.27, 9.4, 36.49], [5.56, 7.45, 36.11], [0.79, 7.62, 35.52], [2.69, 9.4, 35.4], [2.71, 7.49, 34.83], [4.52, 7.56, 34.69], [0.02, 9.5, 33.35], [2.34, 7.44, 33.3], [4.11, 9.39, 31.95], [5.93, 9.46, 31.84], [5.94, 7.55, 31.26], [1.55, 9.37, 31.1], [3.07, 9.35, 30.56], [3.38, 7.54, 30.18], [5.34, 9.4, 29.61], [5.63, 7.45, 29.29], [0.87, 7.51, 28.7], [2.76, 9.35, 28.56], [2.81, 7.45, 27.99], [4.6, 7.53, 27.83], [2.39, 7.37, 26.46]], "relaxed_positions_A": [[2.36, 9.28, 6.75], [0.79, 7.64, 6.89], [0.79, 10.88, 7.46], [2.35, 1.17, 8.16], [2.36, 4.76, 8.06], [2.35, 6.74, 8.05], [0.78, 2.29, 8.63], [2.36, 8.76, 9.02], [0.79, 4.31, 9.26], [0.79, 9.88, 9.6], [0.79, 6.43, 9.51], [2.36, 0.26, 9.93], [2.35, 3.62, 10.73], [0.78, 1.82, 11.1], [2.36, 7.18, 11.13], [0.78, 9.2, 11.52], [0.78, 5.81, 12.29], [2.35, 4.36, 12.71], [2.35, 0.84, 12.71], [2.35, 9.86, 12.8], [0.78, 3.15, 13.27], [2.35, 7.95, 13.66], [0.78, 1.25, 14.13], [0.78, 6.74, 14.22], [0.78, 10.26, 14.22], [2.35, 5.29, 14.64], [2.35, 1.92, 15.43], [0.78, 3.85, 15.77], [2.35, 9.4, 15.88], [0.78, 7.47, 16.22], [0.78, 10.84, 17.01], [2.35, 1.19, 17.42], [2.35, 4.71, 17.42], [2.35, 6.8, 17.51], [0.78, 2.4, 17.98], [2.35, 8.7, 18.37], [0.78, 4.31, 18.85], [0.78, 9.91, 18.93], [0.78, 6.4, 18.93], [2.35, 0.26, 19.35], [2.35, 3.66, 20.12], [0.78, 1.66, 20.5], [2.35, 7.34, 20.55], [0.78, 9.17, 20.91], [0.78, 5.82, 21.72], [2.35, 0.87, 22.1], [2.35, 4.34, 22.08], [2.35, 9.85, 22.36], [0.78, 3.19, 22.61], [2.35, 7.85, 23.01], [0.78, 1.2, 23.57], [0.79, 6.72, 23.51], [0.78, 10.31, 23.56], [2.36, 5.3, 24.06], [2.36, 2.08, 24.65], [0.77, 3.76, 24.95], [5.5, 9.28, 6.75], [3.93, 7.64, 6.89], [3.93, 10.88, 7.46], [5.49, 1.17, 8.16], [5.49, 4.76, 8.06], [5.49, 6.74, 8.05], [3.92, 2.29, 8.63], [5.5, 8.76, 9.02], [3.93, 4.31, 9.26], [3.93, 9.88, 9.6], [3.93, 6.43, 9.51], [5.49, 0.26, 9.93], [5.49, 3.62, 10.73], [3.92, 1.82, 11.1], [5.5, 7.18, 11.13], [3.92, 9.2, 11.52], [3.92, 5.81, 12.29], [5.49, 4.36, 12.71], [5.49, 0.84, 12.71], [5.49, 9.86, 12.8], [3.92, 3.15, 13.27], [5.49, 7.95, 13.66], [3.92, 1.25, 14.13], [3.92, 6.74, 14.22], [3.92, 10.26, 14.22], [5.49, 5.29, 14.64], [5.49, 1.92, 15.43], [3.92, 3.85, 15.77], [5.49, 9.4, 15.88], [3.92, 7.47, 16.22], [3.92, 10.84, 17.01], [5.49, 1.19, 17.42], [5.49, 4.71, 17.42], [5.49, 6.8, 17.51], [3.92, 2.4, 17.98], [5.49, 8.7, 18.37], [3.92, 4.31, 18.85], [3.92, 9.91, 18.93], [3.92, 6.4, 18.93], [5.49, 0.26, 19.35], [5.49, 3.65, 20.13], [3.92, 1.66, 20.5], [5.49, 7.34, 20.55], [3.92, 9.17, 20.91], [3.93, 5.82, 21.72], [5.49, 0.87, 22.11], [5.49, 4.34, 22.06], [5.49, 9.84, 22.36], [3.93, 3.19, 22.62], [5.49, 7.85, 23.02], [3.93, 1.21, 23.57], [3.92, 6.71, 23.51], [3.92, 10.32, 23.56], [5.49, 5.32, 24.15], [5.49, 2.08, 24.72], [3.92, 3.76, 25.01], [6.26, 2.08, 47.07], [4.05, 1.95, 45.68], [5.87, 2.05, 45.56], [5.89, 0.13, 44.99], [1.5, 1.97, 44.85], [3.02, 2.03, 44.28], [3.31, 0.09, 43.91], [5.27, 1.98, 43.36], [5.56, 0.03, 43.01], [0.8, 0.1, 42.46], [2.69, 1.94, 42.29], [2.72, 0.03, 41.72], [4.52, 0.12, 41.6], [6.3, 2.05, 40.25], [2.34, 0.0, 40.2], [4.12, 1.93, 38.86], [5.93, 2.01, 38.72], [5.96, 0.09, 38.15], [1.58, 1.87, 38.03], [3.08, 2.05, 37.44], [3.37, 0.1, 37.06], [5.31, 1.96, 36.55], [5.6, 0.01, 36.18], [0.83, 0.17, 35.59], [2.73, 1.96, 35.47], [2.75, 0.04, 34.89], [4.56, 0.12, 34.76], [0.06, 2.05, 33.41], [2.37, 0.0, 33.36], [4.13, 1.98, 32.01], [5.98, 2.0, 31.9], [5.96, 0.14, 31.34], [1.58, 1.96, 31.16], [3.11, 1.92, 30.61], [3.41, 0.12, 30.22], [5.3, 2.0, 29.69], [5.6, 0.06, 29.33], [0.86, 0.12, 28.77], [2.78, 1.98, 28.61], [2.75, 0.06, 28.05], [4.6, 0.13, 27.92], [2.35, 11.11, 26.54], [6.26, 5.78, 47.07], [4.05, 5.65, 45.68], [5.87, 5.75, 45.56], [5.89, 3.83, 44.99], [1.5, 5.67, 44.85], [3.02, 5.73, 44.28], [3.31, 3.79, 43.91], [5.27, 5.68, 43.36], [5.56, 3.73, 43.01], [0.8, 3.8, 42.46], [2.69, 5.64, 42.29], [2.72, 3.73, 41.72], [4.52, 3.82, 41.6], [6.3, 5.75, 40.25], [2.34, 3.7, 40.2], [4.12, 5.63, 38.86], [5.93, 5.71, 38.72], [5.96, 3.79, 38.15], [1.58, 5.58, 38.03], [3.08, 5.75, 37.44], [3.37, 3.8, 37.06], [5.31, 5.66, 36.55], [5.6, 3.71, 36.18], [0.83, 3.87, 35.59], [2.73, 5.66, 35.47], [2.75, 3.74, 34.89], [4.56, 3.82, 34.76], [0.06, 5.75, 33.41], [2.37, 3.7, 33.36], [4.13, 5.65, 32.02], [5.98, 5.73, 31.9], [5.97, 3.84, 31.34], [1.57, 5.68, 31.18], [3.11, 5.7, 30.63], [3.4, 3.83, 30.17], [5.32, 5.69, 29.71], [5.62, 3.77, 29.41], [0.85, 3.81, 28.86], [2.78, 5.69, 28.67], [2.89, 3.79, 28.19], [4.61, 3.85, 27.83], [2.25, 3.96, 26.71], [6.26, 9.48, 47.07], [4.05, 9.35, 45.68], [5.87, 9.45, 45.56], [5.89, 7.53, 44.99], [1.5, 9.37, 44.85], [3.02, 9.43, 44.28], [3.31, 7.49, 43.91], [5.27, 9.38, 43.36], [5.56, 7.43, 43.01], [0.8, 7.5, 42.46], [2.69, 9.34, 42.29], [2.72, 7.43, 41.72], [4.52, 7.52, 41.6], [6.3, 9.46, 40.25], [2.34, 7.4, 40.2], [4.12, 9.33, 38.86], [5.93, 9.41, 38.72], [5.96, 7.49, 38.15], [1.58, 9.28, 38.03], [3.08, 9.45, 37.44], [3.37, 7.5, 37.06], [5.31, 9.36, 36.55], [5.6, 7.41, 36.18], [0.83, 7.58, 35.59], [2.73, 9.36, 35.47], [2.75, 7.45, 34.89], [4.56, 7.52, 34.76], [0.06, 9.46, 33.41], [2.37, 7.4, 33.36], [4.13, 9.38, 32.02], [5.97, 9.42, 31.9], [5.96, 7.54, 31.34], [1.58, 9.37, 31.17], [3.12, 9.36, 30.62], [3.41, 7.53, 30.23], [5.32, 9.38, 29.71], [5.62, 7.47, 29.35], [0.86, 7.51, 28.77], [2.76, 9.35, 28.6], [2.79, 7.49, 28.06], [4.61, 7.52, 27.91], [2.38, 7.41, 26.54]], "largest_force_eV_per_A": 0.064}, "notes_on_the_results": {"warnings": ["CaSc₂O₄'s bare levels, and so the dipole, are those of its partly filled plane, and may be far from a real surface's. So may the line-up, where the crystals hardly bond.", "In r²SCAN's narrower gaps the two crystals' bands overlap, so charge that passes between them may make the offsets too small."]}, "run_times": ["structure search with the learned potential PET-MAD and D3 (238 atoms): 763 s on 16 vCPUs (AMD EPYC).", "r²SCAN+rVV10 potentials and edges of a bulk crystal in our DFT code, 2 runs (14 to 28 atoms): 6 to 17 s each on 16 vCPUs (AMD EPYC, Intel Xeon).", "HSE06 band edges of a bulk crystal in our DFT code (28 atoms): 17 s on 60 vCPUs (AMD EPYC).", "HSE06 band edges of a bulk crystal in our DFT code (14 atoms): 11 s on 16 vCPUs (AMD EPYC).", "r²SCAN+rVV10 relaxation of a slab in our DFT code, 3 runs (112 to 238 atoms): 178 to 2,037 s each on 16 vCPUs (AMD EPYC).", "r²SCAN+rVV10 single point of a slab in our DFT code, 3 runs (112 to 238 atoms): 76 to 415 s each on 16 vCPUs (AMD EPYC, Intel Xeon)."]}